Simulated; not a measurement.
{"subject": "Diffusion of S in place of Rh, with one Rh vacancy, along the Σ5 (310)[001] symmetric tilt boundary of RhAl (CsCl type)", "series": ["Vacancies, alone or with a guest, diffusing along the Σ5 (310)[001] symmetric tilt boundary of RhAl (CsCl type), in which the moving element changes", "Diffusion of S in place of Rh, with one Rh vacancy, along grain boundaries of RhAl (CsCl type), in which the boundary changes"], "method": "Plane-wave PAW r²SCAN, at a cutoff of 450 eV, with no spin–orbit coupling, zero-point energy, tunnelling or entropy. The periodic cell has 156 sites and one defect, 8.9 Å from its images. Its size is fixed, as are the atoms at its second boundary, 12.7 Å away. The perfect crystal's cell has 128 sites, and meshes that are about as dense. The perfect crystal's lowest form was also relaxed in r²SCAN in a cell of 432 sites. That changes its lowest energy by -0.27 eV in r²SCAN, and the segregation energies count from there. PBEsol and RPBE take r²SCAN's change. The perfect crystal's barriers are still the smaller cell's. A learned potential proposed the defect's forms and the hops between them, some of several atoms at once, within about 4.5 Å of the boundary. An optimiser of ours then relaxed on r²SCAN's forces the forms that might be lowest, and the forms and saddles of the lowest routes, aiming at 0.03 eV/Å, on 5 k-points and with a Gaussian smearing of 0.25 eV. Those runs had no spin. It passed by those of the host's hops that the potential, corrected by the case's DFT results, put about 0.3 eV or more under their route's top. Hops in which atoms pass from site to site in a ring round the cell, or that take an antisite about half its width from the rest of the defect, were left out. Each relaxed hop was traced from end to end, in steps that move no atom by more than about 1 Å, so a short one may have no points but its ends and its top. No frequencies were calculated. Each energy is a single point on 27 k-points, with a search for lower electronic states, extrapolated from a smearing of 0.15 eV. There the program solves a few k-points and interpolates to the rest, and the search's trials take a coarser mesh. The other methods are such single points on r²SCAN's deciding structures, on 27 k-points, scaled to their own volume of RhAl: PBEsol (360 eV, lengths × 0.9977) and RPBE (360 eV, lengths × 1.0142). Lengths, charges and moments are r²SCAN's. A route is a chain of hops that carries S on without end, at least partly along the named direction, and its migration barrier is its highest point over that defect's lowest form. A guest and its vacancy or extra atom travel together, within about half the cell's width, so routes on which they part are left out. Of the host's atoms only Rh was sent from site to site, so forms and routes with antisites weren't sought, though any that turned up count. They could raise or lower the barrier. Each migration barrier counts from the lowest state in its own cell, so where the boundary binds the mover it can have a higher one than the crystal and still carry more.", "known_errors": "In random cases without a gap, a second search, twice as hard and on another potential, changed the easiest direction's value by 0.03 eV on average (2% of the mean value), and by over 0.1 eV in 4 of 32, and the other direction's by 0.02 eV on average (1% of the mean value), and by over 0.1 eV in 3 of 32. In tests, mostly of metals' grain boundaries, a new search in a cell of about twice the area changed the easiest direction's value by 0.15 eV on average (8% of the mean value), and by over 0.1 eV in 7 of 12, and the other direction's by 0.13 eV on average (6% of the mean value), and by over 0.1 eV in 3 of 11. One ordered boundary or interface at 0 K isn't a real one, which is more disordered and has many routes. ", "lab_check": "Too few measurements could be compared to pass or fail our migration barriers in conducting compounds. The mean error of r²SCAN was 1.56 eV for 3 loosely measured activation energies of guests in films of TiN (205% of their size, with all of ours too high). Such measurements disagree widely, and a film may have open gaps between its grains.", "clean_boundary": {"method": "r²SCAN", "crystal": "CsCl type", "sigma": 5, "disorientation_deg": 36.87, "energy_J_m2": 1.503, "excess_volume_A": 0.47, "work_of_separation_J_m2": 3.5, "roomiest_hole_radius_A": 2.24, "roomiest_hole_radius_in_the_bulk_A": 1.67, "repeat_in_coincidence_cells": 1, "found_by": "A search of 1,000 trials on interatomic potentials, ranked by the learned PET-MAD, varied the grains' slide, the boundary's number of atoms and its repeat, at the crystal's composition. r²SCAN relaxed the lowest candidates, and this is the lowest of those that ended soundly, or the simplest that ties with it."}, "in_the_perfect_crystal": [{"defect": "S in place of Rh, with one Rh vacancy", "searched": {"PET-MAD": {"starts": 22, "forms": 8, "paths": 97}, "r²SCAN": {"forms": 2, "paths": 2, "further_tops_looked_at": 4}}, "forms": [{"form": "A", "S": {"neighbours_A": {"Al": [2.32, 2.33, 2.33, 2.33]}, "next_atom_beyond_those_A": 2.94, "Voronoi_volume_A3": 14.4, "from_the_nearest_Rh_site_A": 0.65, "Bader_charge_e": -1.83}, "emptiest_Rh_site_before_it_was_emptied": {"neighbours_A": {"Al": [2.58, 2.58, 2.58, 2.58, 2.58, 2.58, 2.58, 2.58], "Rh": [2.98, 2.98, 2.98, 2.98, 2.98, 2.98]}, "next_atom_beyond_those_A": 4.21, "Voronoi_volume_A3": 13.2}, "nearest_atom_to_that_site_now_A": 2.33, "S_to_that_A": 2.33, "over_the_lowest_form_eV": {"r²SCAN": 0.0}}, {"form": "B", "S": {"neighbours_A": {"Al": [2.21, 2.21, 2.72, 2.72, 2.73, 2.73], "Rh": [2.47, 2.47]}, "next_atom_beyond_those_A": 3.2, "Voronoi_volume_A3": 13.5, "from_the_nearest_Rh_site_A": 0.87, "Bader_charge_e": -1.57}, "emptiest_Rh_site_before_it_was_emptied": {"neighbours_A": {"Al": [2.58, 2.58, 2.58, 2.58, 2.58, 2.58, 2.58, 2.58], "Rh": [2.98, 2.98, 2.98, 2.98, 2.98, 2.98]}, "next_atom_beyond_those_A": 4.21, "Voronoi_volume_A3": 13.2}, "nearest_atom_to_that_site_now_A": 2.48, "S_to_that_A": 3.34, "over_the_lowest_form_eV": {"r²SCAN": 0.53}}], "main_hops": [{"hop": 1, "between_forms": ["A", "A"], "atoms_that_move_A": [["S", 1.68]], "S_at_the_top": {"neighbours_A": {"Al": [2.23, 2.23, 2.23, 2.23]}, "next_atom_beyond_those_A": 3.39, "Voronoi_volume_A3": 16.0, "Bader_charge_e": -1.8}, "top_over_its_two_ends_eV": {"r²SCAN": [0.35, 0.35]}, "top_over_the_lowest_form_eV": {"r²SCAN": 0.35}}, {"hop": 2, "between_forms": ["B", "A"], "atoms_that_move_A": [["Rh", 3.04]], "Rh_at_the_top": {"neighbours_A": {"Al": [2.31, 2.33, 2.39, 2.4], "S": [2.4]}, "next_atom_beyond_those_A": 3.23, "Voronoi_volume_A3": 16.2, "Bader_charge_e": -1.45}, "top_over_its_two_ends_eV": {"r²SCAN": [2.95, 3.48]}, "top_over_the_lowest_form_eV": {"r²SCAN": 3.48}}], "lowest_route_in_any_direction": {"hops_in_a_repeat": 5, "repeat_A": 2.98, "highest_hop": 2, "migration_barrier_eV": {"r²SCAN": 3.48, "PBEsol": 3.43, "RPBE": 3.08}}}], "at_the_boundary": [{"defect": "S in place of Rh, with one Rh vacancy", "searched": {"PET-MAD": {"starts": 91, "forms": 159, "paths": 551}, "r²SCAN": {"forms": 47, "paths": 28, "further_tops_looked_at": 4}}, "forms": [{"form": "A", "S": {"height_A": 0.66, "neighbours_A": {"Al": [2.25, 2.39, 2.49], "Rh": [2.33, 2.33]}, "next_atom_beyond_those_A": 3.17, "Voronoi_volume_A3": 16.3, "from_the_nearest_Rh_site_A": 1.63}, "emptiest_Rh_site_before_it_was_emptied": {"height_A": 1.29, "neighbours_A": {"Al": [2.47, 2.47, 2.51, 2.51, 2.69, 2.69], "Rh": [2.59, 2.89, 2.92, 2.98, 2.98]}, "next_atom_beyond_those_A": 3.3, "Voronoi_volume_A3": 14.3}, "nearest_atom_to_that_site_now_A": 1.64, "S_to_that_A": 1.64, "over_the_lowest_form_eV": {"r²SCAN": 0.0}}, {"form": "B", "S": {"height_A": 0.0, "neighbours_A": {"Al": [2.47, 2.47, 2.64], "Rh": [2.52, 2.52, 2.66]}, "next_atom_beyond_those_A": 3.28, "Voronoi_volume_A3": 18.0, "from_the_nearest_Rh_site_A": 1.68}, "emptiest_Rh_site_before_it_was_emptied": {"height_A": 1.29, "neighbours_A": {"Al": [2.47, 2.47, 2.51, 2.51, 2.69, 2.69], "Rh": [2.59, 2.89, 2.92, 2.98, 2.98]}, "next_atom_beyond_those_A": 3.3, "Voronoi_volume_A3": 14.3}, "nearest_atom_to_that_site_now_A": 1.69, "S_to_that_A": 1.69, "over_the_lowest_form_eV": {"r²SCAN": 0.18}}, {"form": "C", "S": {"height_A": 0.18, "neighbours_A": {"Rh": [2.27, 2.41, 2.47, 2.49, 2.69], "Al": [2.28, 2.47]}, "next_atom_beyond_those_A": 3.07, "Voronoi_volume_A3": 14.2, "from_the_nearest_Rh_site_A": 1.96}, "emptiest_Rh_site_before_it_was_emptied": {"height_A": 1.29, "neighbours_A": {"Al": [2.47, 2.47, 2.51, 2.51, 2.69, 2.69], "Rh": [2.59, 2.89, 2.92, 2.98, 2.98]}, "next_atom_beyond_those_A": 3.3, "Voronoi_volume_A3": 14.3}, "nearest_atom_to_that_site_now_A": 2.36, "S_to_that_A": 4.56, "over_the_lowest_form_eV": {"r²SCAN": 1.37}}, {"form": "D", "S": {"height_A": 0.0, "neighbours_A": {"Al": [2.34, 2.34], "Rh": [2.43, 2.43, 2.43, 2.43]}, "next_atom_beyond_those_A": 3.38, "Voronoi_volume_A3": 17.4, "from_the_nearest_Rh_site_A": 2.21}, "emptiest_Rh_site_before_it_was_emptied": {"height_A": 0.0, "neighbours_A": {"Al": [2.62, 2.62, 2.62, 2.62, 2.69, 2.69, 2.69, 2.69], "Rh": [2.98, 2.98, 3.15, 3.15, 3.3, 3.3]}, "next_atom_beyond_those_A": 4.16, "Voronoi_volume_A3": 15.0}, "nearest_atom_to_that_site_now_A": 2.22, "S_to_that_A": 2.22, "over_the_lowest_form_eV": {"r²SCAN": 1.58}}, {"form": "E", "S": {"height_A": 0.03, "neighbours_A": {"Rh": [2.36, 2.38, 2.56], "Al": [2.48, 2.5, 2.75, 2.76]}, "next_atom_beyond_those_A": 3.32, "Voronoi_volume_A3": 16.2, "from_the_nearest_Rh_site_A": 1.17}, "emptiest_Rh_site_before_it_was_emptied": {"height_A": 2.08, "neighbours_A": {"Al": [2.53, 2.53, 2.57, 2.57, 2.61, 2.61, 2.73, 2.73], "Rh": [2.89, 2.98, 2.98, 3.02, 3.04]}, "next_atom_beyond_those_A": 4.15, "Voronoi_volume_A3": 13.9}, "nearest_atom_to_that_site_now_A": 2.47, "S_to_that_A": 6.11, "over_the_lowest_form_eV": {"r²SCAN": 1.67}}, {"form": "F", "S": {"height_A": 1.43, "neighbours_A": {"Al": [2.22, 2.3, 2.53], "Rh": [2.4, 2.75]}, "next_atom_beyond_those_A": 2.86, "Voronoi_volume_A3": 15.7, "from_the_nearest_Rh_site_A": 1.05}, "emptiest_Rh_site_before_it_was_emptied": {"height_A": 3.06, "neighbours_A": {"Al": [2.5, 2.5, 2.57, 2.57, 2.62, 2.62, 2.64, 2.64], "Rh": [2.92, 2.98, 2.98, 2.98, 3.02, 3.15]}, "next_atom_beyond_those_A": 4.17, "Voronoi_volume_A3": 13.3}, "nearest_atom_to_that_site_now_A": 2.26, "S_to_that_A": 5.09, "over_the_lowest_form_eV": {"r²SCAN": 1.73}}, {"form": "G", "S": {"height_A": 1.38, "neighbours_A": {"Al": [2.23, 2.32, 2.55], "Rh": [2.4, 2.73]}, "next_atom_beyond_those_A": 2.92, "Voronoi_volume_A3": 15.5, "from_the_nearest_Rh_site_A": 1.06}, "emptiest_Rh_site_before_it_was_emptied": {"height_A": 0.0, "neighbours_A": {"Al": [2.62, 2.62, 2.62, 2.62, 2.69, 2.69, 2.69, 2.69], "Rh": [2.98, 2.98, 3.15, 3.15, 3.3, 3.3]}, "next_atom_beyond_those_A": 4.16, "Voronoi_volume_A3": 15.0}, "nearest_atom_to_that_site_now_A": 2.55, "S_to_that_A": 5.47, "over_the_lowest_form_eV": {"r²SCAN": 2.2}}], "main_hops": [{"hop": 1, "between_forms": ["B", "C"], "atoms_that_move_A": [["Rh", 2.89], ["S", 2.14]], "S_at_the_top": {"height_A": 0.14, "neighbours_A": {"Rh": [2.37, 2.54, 2.75, 2.87], "Al": [2.44, 2.59, 2.85]}, "next_atom_beyond_those_A": 3.13, "Voronoi_volume_A3": 16.7}, "top_over_its_two_ends_eV": {"r²SCAN": [1.89, 0.7]}, "top_over_the_lowest_form_eV": {"r²SCAN": 2.07}}, {"hop": 2, "between_forms": ["E", "D"], "atoms_that_move_A": [["Rh", 4.02], ["S", 1.91]], "S_at_the_top": {"height_A": 0.02, "neighbours_A": {"Rh": [2.37, 2.37], "Al": [2.45, 2.48, 2.67, 2.71]}, "next_atom_beyond_those_A": 3.36, "Voronoi_volume_A3": 17.3}, "top_over_its_two_ends_eV": {"r²SCAN": [2.86, 2.95]}, "top_over_the_lowest_form_eV": {"r²SCAN": 4.53}}, {"hop": 3, "between_forms": ["G", "F"], "atoms_that_move_A": [["Rh", 3.22]], "Rh_at_the_top": {"height_A": 1.58, "neighbours_A": {"Al": [2.34, 2.37, 2.44, 2.48]}, "next_atom_beyond_those_A": 3.09, "Voronoi_volume_A3": 18.4}, "top_over_its_two_ends_eV": {"r²SCAN": [2.34, 2.81]}, "top_over_the_lowest_form_eV": {"r²SCAN": 4.55}}], "lowest_route_along_[001]": {"hops_in_a_repeat": 9, "repeat_A": {"[001]": 2.98, "[1-30]": 0.0}, "highest_hop": 1, "migration_barrier_eV": {"r²SCAN": 2.07, "PBEsol": 1.95, "RPBE": 1.81}}, "lowest_route_along_[1-30]": {"hops_in_a_repeat": 17, "repeat_A": {"[001]": 2.98, "[1-30]": 9.42}, "highest_hop": 3, "migration_barrier_eV": {"r²SCAN": 4.55, "PBEsol": 4.56, "RPBE": 4.12}}}], "result": {"in the perfect crystal": {"migration_barrier_eV": {"r²SCAN": 3.48, "PBEsol": 3.43, "RPBE": 3.08}}, "along [001]": {"migration_barrier_eV": {"r²SCAN": 2.07, "PBEsol": 1.95, "RPBE": 1.81}}, "along [1-30]": {"migration_barrier_eV": {"r²SCAN": 4.55, "PBEsol": 4.56, "RPBE": 4.12}}, "segregation_energy_eV_negative_if_bound": {"r²SCAN": -2.56, "PBEsol": -2.38, "RPBE": -2.14}, "easiest_top_over_the_lowest_state_in_the_perfect_crystal_eV": {"r²SCAN": -0.49, "PBEsol": -0.42, "RPBE": -0.33}, "easiest_direction_less_the_perfect_crystal_eV": {"r²SCAN": -1.41, "PBEsol": -1.47, "RPBE": -1.27}, "agreement": "The methods agree on the sign. In r²SCAN, PBEsol and RPBE the migration barrier is lower along the boundary. They span 0.20 eV, or 14% of the largest.", "with_the_segregation_energy_counted": {"about": "That difference plus the segregation energy is the change in the activation energy of the flux that this defect carries, while it's dilute and in equilibrium with the perfect crystal. A strongly bound one soon fills its sites, and then gains less. Another defect may carry more.", "easiest_direction_less_the_perfect_crystal_eV": {"r²SCAN": -3.97, "PBEsol": -3.85, "RPBE": -3.42}, "agreement": "The methods agree on the sign. In r²SCAN, PBEsol and RPBE that flux has a lower activation energy along the boundary. They span 0.55 eV, or 14% of the largest."}, "log10_rates": {"about": "The common logarithm of (kT/h) exp(−E/kT), per second, with that migration barrier as E. The prefactor is assumed, and entropies and correlation are left out, so it may be off by a few powers of ten. It's for a defect that is already there.", "at_100_C": {"easiest direction": {"r²SCAN": -15.1, "PBEsol": -13.4, "RPBE": -11.6, "spread": 3.5}, "perfect crystal": {"r²SCAN": -34.1, "PBEsol": -33.4, "RPBE": -28.7, "spread": 5.4}}, "at_400_C": {"easiest direction": {"r²SCAN": -2.4, "PBEsol": -1.5, "RPBE": -0.4, "spread": 2.0}, "perfect crystal": {"r²SCAN": -12.9, "PBEsol": -12.5, "RPBE": -9.9, "spread": 3.0}}}}, "structures": {"of": "S in place of Rh, with one Rh vacancy, at the boundary, relaxed in r²SCAN", "cell_A": [[8.9356, 0.0, 0.0], [0.0, 9.419, 0.0], [0.0, 0.0, 25.4271]], "boundary_at_z_A": 12.71, "symbols": "Al Al Al Al Al Al Al Al Al Al Al Al Al Al Al Rh Rh Rh Rh Rh Rh Rh Rh Rh Al Al Al Al Al Al Al Al Al Al Al Al Al Al Al Al Al Al Al Al Al Al Al Al Al Al Al Al Al Al Al Al Al Al Al Al Al Al Al Al Al Al Al Al Al Al Al Al Al Al Al Al Al Al Al Al Al Al Al Al Al Al Al Rh Rh Rh Rh Rh Rh Rh Rh Rh Rh Rh Rh Rh Rh Rh Rh Rh Rh Rh Rh Rh Rh Rh Rh Rh Rh Rh Rh Rh Rh Rh Rh Rh Rh Rh Rh Rh Rh Rh Rh Rh Rh Rh Rh Rh Rh Rh Rh Rh Rh Rh Rh Rh Rh Rh Rh Rh Rh Rh Rh Rh Rh Rh Rh Rh Rh Rh S", "lowest_form_A": [[1.49, 8.92, 0.0], [1.49, 6.07, 1.3], [1.49, 3.24, 1.94], [1.49, 3.24, 23.49], [1.49, 6.07, 24.12], [4.47, 8.92, 0.0], [4.47, 6.07, 1.3], [4.47, 3.24, 1.94], [4.47, 3.24, 23.49], [4.47, 6.07, 24.12], [7.45, 8.92, 0.0], [7.45, 6.07, 1.3], [7.45, 3.24, 1.94], [7.45, 3.24, 23.49], [7.45, 6.07, 24.12], [0.0, 4.36, 0.0], [0.0, 1.32, 1.29], [0.0, 1.32, 24.13], [2.98, 4.36, 0.0], [2.98, 1.32, 1.29], [2.98, 1.32, 24.13], [5.96, 4.36, 0.0], [5.96, 1.32, 1.29], [5.96, 1.32, 24.13], [1.49, 0.45, 3.07], [1.49, 7.06, 3.97], [1.49, 4.21, 4.95], [1.49, 1.42, 5.9], [1.49, 8.01, 6.86], [1.49, 5.24, 7.76], [1.49, 2.38, 8.74], [1.49, 8.96, 9.82], [1.49, 6.12, 10.65], [1.49, 3.37, 11.4], [1.49, 0.76, 12.68], [1.49, 3.34, 14.03], [1.49, 6.11, 14.69], [1.49, 8.95, 15.7], [1.49, 2.34, 16.68], [1.49, 5.2, 17.65], [1.49, 7.99, 18.56], [1.49, 1.41, 19.54], [1.49, 4.2, 20.47], [1.49, 7.06, 21.45], [1.49, 0.45, 22.37], [4.47, 0.45, 3.07], [4.47, 7.06, 3.97], [4.47, 4.21, 4.95], [4.47, 1.42, 5.9], [4.46, 8.01, 6.86], [4.47, 5.24, 7.77], [4.48, 2.36, 8.74], [4.42, 8.96, 9.74], [4.47, 6.19, 10.76], [4.48, 3.35, 11.4], [4.45, 0.53, 12.71], [4.5, 3.34, 14.01], [4.48, 6.16, 14.64], [4.46, 8.96, 15.73], [4.47, 2.34, 16.68], [4.47, 5.21, 17.66], [4.47, 7.99, 18.57], [4.47, 1.41, 19.54], [4.47, 4.2, 20.47], [4.47, 7.06, 21.45], [4.47, 0.45, 22.36], [7.45, 0.45, 3.07], [7.45, 7.06, 3.97], [7.45, 4.21, 4.95], [7.45, 1.42, 5.9], [7.45, 8.01, 6.86], [7.44, 5.24, 7.77], [7.44, 2.36, 8.74], [7.5, 8.96, 9.74], [7.44, 6.19, 10.76], [7.43, 3.35, 11.4], [7.46, 0.53, 12.71], [7.42, 3.34, 14.01], [7.43, 6.16, 14.64], [7.46, 8.96, 15.73], [7.45, 2.34, 16.68], [7.45, 5.21, 17.66], [7.45, 7.99, 18.57], [7.45, 1.41, 19.54], [7.45, 4.2, 20.47], [7.45, 7.06, 21.45], [7.45, 0.45, 22.36], [0.0, 7.97, 2.08], [0.0, 5.1, 3.06], [0.0, 2.35, 4.04], [0.0, 8.94, 4.97], [0.0, 6.12, 5.86], [-0.0, 3.31, 6.87], [0.0, 0.48, 7.8], [0.0, 7.1, 8.75], [-0.01, 4.35, 9.66], [-0.0, 1.48, 10.62], [-0.02, 4.99, 12.74], [0.03, 8.01, 13.88], [0.0, 1.44, 14.76], [-0.01, 4.29, 15.77], [-0.0, 7.06, 16.68], [0.0, 0.46, 17.64], [0.0, 3.29, 18.56], [0.0, 6.11, 19.54], [0.0, 8.93, 20.46], [0.0, 2.35, 21.4], [0.0, 5.1, 22.36], [-0.0, 7.96, 23.34], [2.98, 7.97, 2.08], [2.98, 5.1, 3.06], [2.98, 2.35, 4.04], [2.98, 8.94, 4.97], [2.98, 6.12, 5.86], [2.98, 3.31, 6.87], [2.97, 0.48, 7.8], [2.98, 7.1, 8.75], [2.99, 4.35, 9.66], [2.98, 1.48, 10.62], [3.0, 4.99, 12.75], [2.95, 8.01, 13.87], [2.98, 1.44, 14.76], [2.99, 4.29, 15.77], [2.98, 7.06, 16.68], [2.98, 0.46, 17.64], [2.98, 3.29, 18.56], [2.98, 6.11, 19.54], [2.98, 8.93, 20.46], [2.98, 2.35, 21.4], [2.98, 5.1, 22.36], [2.98, 7.96, 23.34], [5.96, 7.96, 2.08], [5.96, 5.11, 3.06], [5.96, 2.35, 4.03], [5.96, 8.94, 4.97], [5.96, 6.12, 5.87], [5.96, 3.31, 6.86], [5.96, 0.48, 7.79], [5.96, 7.08, 8.72], [5.96, 4.3, 9.64], [5.96, 1.43, 10.66], [5.96, 8.07, 11.43], [5.96, 5.11, 12.69], [5.96, 8.1, 13.97], [5.96, 1.44, 14.79], [5.96, 4.3, 15.78], [5.96, 7.06, 16.72], [5.96, 0.46, 17.65], [5.96, 3.29, 18.57], [5.96, 6.11, 19.56], [5.96, 8.93, 20.46], [5.96, 2.35, 21.4], [5.96, 5.1, 22.36], [5.96, 7.96, 23.34], [1.49, 7.88, 12.06]], "top_of_the_easiest_route_A": [[1.49, 8.92, 0.0], [1.49, 6.07, 1.3], [1.49, 3.24, 1.94], [1.49, 3.24, 23.49], [1.49, 6.07, 24.12], [4.47, 8.92, 0.0], [4.47, 6.07, 1.3], [4.47, 3.24, 1.94], [4.47, 3.24, 23.49], [4.47, 6.07, 24.12], [7.45, 8.92, 0.0], [7.45, 6.07, 1.3], [7.45, 3.24, 1.94], [7.45, 3.24, 23.49], [7.45, 6.07, 24.12], [0.0, 4.36, 0.0], [0.0, 1.32, 1.29], [0.0, 1.32, 24.13], [2.98, 4.36, 0.0], [2.98, 1.32, 1.29], [2.98, 1.32, 24.13], [5.96, 4.36, 0.0], [5.96, 1.32, 1.29], [5.96, 1.32, 24.13], [1.49, 0.45, 3.06], [1.5, 7.07, 3.97], [1.5, 4.22, 4.95], [1.5, 1.43, 5.88], [1.5, 8.02, 6.86], [1.5, 5.24, 7.77], [1.5, 2.39, 8.73], [1.47, 8.95, 9.79], [1.52, 6.23, 10.79], [1.5, 3.39, 11.38], [1.48, 0.82, 12.56], [1.48, 3.31, 14.01], [1.5, 6.01, 14.76], [1.47, 9.0, 15.89], [1.47, 2.33, 16.68], [1.48, 5.19, 17.66], [1.48, 7.97, 18.59], [1.48, 1.4, 19.55], [1.48, 4.19, 20.48], [1.48, 7.05, 21.46], [1.49, 0.44, 22.37], [4.47, 0.45, 3.06], [4.47, 7.07, 3.97], [4.47, 4.22, 4.95], [4.47, 1.43, 5.89], [4.48, 8.02, 6.85], [4.48, 5.24, 7.77], [4.48, 2.38, 8.72], [4.48, 8.99, 9.67], [4.49, 6.2, 10.8], [4.46, 3.36, 11.4], [4.44, 0.48, 12.73], [4.44, 3.31, 14.01], [4.41, 6.21, 14.6], [4.39, 8.91, 15.66], [4.46, 2.31, 16.67], [4.46, 5.2, 17.66], [4.46, 7.98, 18.57], [4.47, 1.4, 19.55], [4.46, 4.19, 20.47], [4.46, 7.05, 21.45], [4.47, 0.44, 22.37], [7.45, 0.45, 3.06], [7.45, 7.07, 3.97], [7.45, 4.22, 4.95], [7.46, 1.43, 5.89], [7.46, 8.02, 6.85], [7.46, 5.24, 7.76], [7.45, 2.39, 8.72], [7.51, 9.0, 9.7], [7.47, 6.21, 10.74], [7.43, 3.37, 11.39], [7.43, 0.66, 12.67], [7.41, 3.3, 14.02], [7.43, 6.13, 14.71], [7.46, 8.95, 15.74], [7.43, 2.32, 16.67], [7.44, 5.2, 17.66], [7.44, 7.98, 18.57], [7.42, 1.4, 19.55], [7.44, 4.19, 20.47], [7.44, 7.05, 21.45], [7.44, 0.44, 22.37], [0.0, 7.97, 2.08], [0.0, 5.11, 3.06], [0.0, 2.36, 4.03], [0.01, 8.95, 4.97], [0.01, 6.13, 5.86], [0.01, 3.33, 6.86], [0.02, 0.5, 7.78], [0.02, 7.11, 8.76], [0.01, 4.38, 9.66], [-0.01, 1.49, 10.6], [-0.02, 4.92, 12.71], [-0.03, 1.38, 14.76], [-0.02, 4.28, 15.77], [-0.01, 7.06, 16.68], [-0.02, 0.46, 17.68], [-0.01, 3.28, 18.56], [-0.01, 6.1, 19.57], [-0.01, 8.92, 20.46], [-0.01, 2.34, 21.4], [-0.0, 5.09, 22.37], [-0.0, 7.96, 23.35], [2.98, 7.97, 2.08], [2.98, 5.11, 3.06], [2.98, 2.36, 4.03], [2.98, 8.95, 4.96], [2.98, 6.14, 5.87], [2.99, 3.33, 6.85], [2.98, 0.49, 7.78], [2.99, 7.09, 8.73], [2.99, 4.33, 9.64], [2.99, 1.48, 10.61], [3.03, 8.1, 11.5], [2.95, 5.09, 12.73], [1.53, 8.15, 13.72], [2.94, 1.38, 14.76], [2.98, 4.26, 15.78], [2.98, 7.05, 16.67], [2.98, 0.46, 17.66], [2.97, 3.28, 18.57], [2.97, 6.1, 19.57], [2.98, 8.92, 20.46], [2.97, 2.34, 21.4], [2.98, 5.1, 22.37], [2.98, 7.96, 23.34], [5.96, 7.97, 2.08], [5.96, 5.11, 3.06], [5.96, 2.36, 4.03], [5.96, 8.95, 4.96], [5.97, 6.14, 5.87], [5.96, 3.33, 6.85], [5.97, 0.5, 7.77], [5.98, 7.1, 8.72], [5.96, 4.34, 9.65], [5.97, 1.48, 10.62], [6.01, 8.13, 11.42], [5.92, 5.03, 12.73], [5.98, 8.06, 14.0], [5.94, 1.4, 14.77], [5.93, 4.27, 15.77], [5.95, 7.05, 16.69], [5.94, 0.46, 17.65], [5.95, 3.29, 18.56], [5.95, 6.1, 19.55], [5.95, 8.92, 20.46], [5.95, 2.34, 21.4], [5.95, 5.1, 22.36], [5.95, 7.96, 23.35], [-0.55, 7.4, 12.85]]}, "run_times": ["search for forms and paths on the learned potential PET-MAD, 2 runs (155 atoms): 31 to 8,367 s each on 16 vCPUs (AMD EPYC, AMD EPYC 9755).", "r²SCAN relaxations of forms, paths and saddles in the DFT code, 57 runs (127 to 155 atoms): 123 to 2,790 s each on 8 vCPUs (AMD EPYC, Intel Xeon).", "search for forms and paths on the learned potential PET-MAD, 18 runs (127 to 155 atoms): 4 to 1,423 s each on 8 vCPUs (AMD EPYC, AMD EPYC 9755, Intel Xeon).", "r²SCAN relaxations of forms, paths and saddles in the DFT code, 29 runs (155 atoms): 11 to 49 s each on one H100.", "force constants on the learned potential PET-MAD, from which DFT's optimiser starts, 26 runs (155 atoms): 40 to 84 s each on 8 vCPUs (AMD EPYC 9755).", "r²SCAN single point, with a search for lower electronic states, in the DFT code, 17 runs (127 to 432 atoms): 29 to 127 s each on one H100.", "PBEsol stresses of the perfect crystal, for its lattice, in the DFT code (2 atoms): 10 s on 16 vCPUs (AMD EPYC).", "PBEsol single point, with a search for lower electronic states, in the DFT code, 6 runs (127 to 155 atoms): 16 to 28 s each on one H100.", "RPBE stresses of the perfect crystal, for its lattice, in the DFT code (2 atoms): 8 s on 16 vCPUs (AMD EPYC).", "RPBE single point, with a search for lower electronic states, in the DFT code, 6 runs (127 to 155 atoms): 18 to 24 s each on one H100.", "r²SCAN single point, with a search for lower electronic states, in the DFT code (156 atoms): 38 s on one H200.", "PBEsol single point, with a search for lower electronic states, in the DFT code (156 atoms): 18 s on one H200.", "RPBE single point, with a search for lower electronic states, in the DFT code (156 atoms): 21 s on one H200.", "r²SCAN single point, with a search for lower electronic states, in the DFT code (128 atoms): 207 s on 16 vCPUs (AMD EPYC).", "PBEsol single point, with a search for lower electronic states, in the DFT code (128 atoms): 87 s on 16 vCPUs (AMD EPYC).", "RPBE single point, with a search for lower electronic states, in the DFT code (128 atoms): 80 s on 16 vCPUs (AMD EPYC).", "r²SCAN relaxation (127 atoms): 99 s on 8 vCPUs (AMD EPYC).", "r²SCAN relaxation (431 atoms): 21 s on one H100."]}